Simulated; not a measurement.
{"property": "local vibrational modes of a defect", "host": "zinc-blende CdTe", "formula": "CdTe", "defect": "Ag on a site of Cd paired with P on a site of Te", "symbol": "Ag_Cd–P_Te", "charge": "+2", "space_group_of_the_host": "F-43m", "series": ["Local modes of P on a site of Te paired with another defect, in zinc-blende CdTe", "Local modes of Ag_Cd–P_Te in zinc-blende CdTe, by charge", "Local modes of Ag_Cd–P_Te(+2) across hosts"], "method": "Every value is calculated by DFT, and not measured, in the plane-wave PAW program VASP 6.6.1, and is in the meta-GGA r²SCAN unless it's under another method's name. The cell has 64 sites, on the lattice of r²SCAN in our DFT code, with a shifted 2×2×2 k-mesh, a cutoff of 500 eV and the PAW files Ag_sv_GW, Cd_GW, P_GW and Te_GW. Its charge has a uniform background, and its forces no correction for that. Each run began with a rough one in PBEsol, from neutral atoms, whose mismatch in charge can set off a BRMIX warning there. The form and spin that it starts from were the lowest at this charge in HSE06, in a search of many sites, shapes and spins in our DFT code, on an earlier build, in which this charge is stable for some Fermi levels. That leaves out states whose carrier spreads into the host's bands. Such a search misses a lower form in about 4% of cases. r²SCAN relaxed that start, and moved the light atom (P#1) by ±0.02 Å along three axes. The other force constants began as the perfect supercell's in r²SCAN, with guessed springs for new bonds. Those that a local mode needs were then calculated, by further moves along it, until at least 95% of it lay along calculated moves. That analysis is by our own code. To compare methods, r²SCAN, the screened hybrid HSE06 and the GGAs PBEsol and RPBE were each set to relax the defect in a cell of 64 sites with one k-point, and to move it there along the highest of those modes, up to three (only the highest of a degenerate set), allowing for a small change in their shape. All keep that one lattice. Each method's own would change its values. There is no dispersion term, spin–orbit coupling, temperature or zero-point expansion of the lattice.", "lab_check": "For modes of heavier atoms, r²SCAN passed a check against 45 measured lines in semiconductors, with none in an oxide. It found no mode for one. Its harmonic values of the rest were 2.0% off on average and 9% at worst, and its changes between defects in one host were 8% off, with the right sign in 269 of the 270 that were over 3%. HSE06 was about 2% off, and PBEsol and RPBE 3 to 4% too low. Over both H and heavier atoms, 45 isotope shifts were 4.6% off. Most of the measured lines were read in abstracts, reviews and tables, and no mode in a gap of the host's bands was among them.", "known_error": "No larger cell was tried in this host. In silicon, a cell of this size with this k-mesh mostly gave wavenumbers up to 3% lower than one of 216 sites, and another structure for H beside Pt or Ag. Harder PAW files at 950 eV changed 115 defects' modes by 0.5% on average and 7% at most. Moving every atom changed three defects' by at most 0.2%. A mode near a band's edge can count as local in one cell and not in another, and one can be missed if it's weakly localised, above all in a gap, or if it lies mostly on a displaced neighbour. Under 1,000 cm⁻¹ HSE06's values, which come from its forces, are now and then rough. ", "definitions": "A local mode here lies outside the perfect crystal's phonon bands (over 1% above their top, or in a gap and 2.5% clear of them), and has at least 30% of its kinetic energy on the light atoms and their neighbours. The defect's other atoms may have modes of their own, which are given apart, and only where they were calculated and lie over 2% above the bands. The point group is that of the atoms within about 3 Å of the defect, to 0.05 Å. Modes that it makes degenerate are given as one, at their mean, since the cell's shape and its k-points can split them, and can lower the point group too. Wavenumbers are harmonic unless they're called anharmonic, and are for each element's commonest isotope. Whether a mode shows in infrared absorption or Raman scattering isn't calculated. A light atom's force constants and own wavenumbers are with every other atom held, along its three principal axes, and aren't lines of a spectrum. Its quartiles are those of the wavenumbers among which its kinetic energy along that axis is shared once all atoms move. Inside the host's bands these are rough, since they rest mostly on the perfect crystal's force constants, and are no sharp lines. A small v is a vacancy.", "notes": ["In the search this charge was not stable in r²SCAN, so it may not occur in equilibrium.", "In the search r²SCAN preferred a somewhat different structure, so in r²SCAN this one may be metastable.", "RPBE has no values, as by our test it relaxed to another structure, or put the unpaired electrons elsewhere."], "structure_in_r²SCAN": {"shape": "One Ag lies between the sites, with 1 P at 2.33 Å and 1 Te at 2.59 Å. One P lies between the sites, with 1 Ag at 2.33 Å and 2 Te at 2.58 Å. A 4-fold site of Te is empty, 2.92 Å from the Ag and 2.56 Å from the P. A 4-fold site of Cd is empty, 1.02 Å from the Ag and 1.40 Å from the P. The two empty sites are 2.84 Å apart. Those two atoms are 2.33 Å apart.", "point_group": "Cs", "atoms_Å": {"P#1": "0.000 0.000 0.000", "Ag#2": "1.221 1.566 1.222", "Te#3": "2.245 -1.062 -0.709", "Te#4": "-0.709 -1.062 2.245", "Cd#5": "1.228 4.375 -2.817", "Te#6": "2.866 2.699 2.866", "Cd#7": "-2.820 4.377 1.230"}, "largest_force_left_eV/Å": 0.006}, "electrons_in_r²SCAN": {"net_spin_μB": 0, "least_gap_within_one_spin_at_the_k_point_eV": 1.5, "energies_of_other_net_spins_above_it_unrelaxed_with_64_sites_and_one_k_point_eV": {"2 μB": 1.34}}, "top_of_the_host's_phonon_bands_in_r²SCAN": "158 cm⁻¹, from the force constants of a perfect cell of 216 sites. Those lack the long-range field of the longest longitudinal optical waves, which may lie higher, or in a gap. Without that field a gap among the optical bands can also close, and a mode in it then isn't listed.", "local_modes": [{"r²SCAN_wavenumber_cm⁻¹": 322, "degeneracy": 1, "lies": "103% above the host's phonon bands", "motion": "It mainly stretches Ag#2–P#1.", "shares_of_its_kinetic_energy": {"P#1": 0.76, "Ag#2": 0.23}, "moves_for_a_longest_of_1": {"P#1": "-0.60 -0.52 -0.60", "Ag#2": "0.17 0.19 0.17"}, "changes_of_bonds_with_those_moves": {"P#1–Ag#2": 1.28, "P#1–Te#3": 0.17, "P#1–Te#4": 0.17}, "direction_of_P#1's_move": "4° from a ⟨111⟩ direction", "by_method_with_64_sites_and_one_k_point_cm⁻¹": {"r²SCAN": 321, "HSE06": 321, "PBEsol": 327}, "methods'_range_as_%_of_their_mean": 1.7}, {"r²SCAN_wavenumber_cm⁻¹": 265, "degeneracy": 1, "lies": "67% above the host's phonon bands", "shares_of_its_kinetic_energy": {"P#1": 0.86, "Te#3": 0.07, "Te#4": 0.07}, "moves_for_a_longest_of_1": {"P#1": "-0.71 0.00 0.70", "Te#3": "0.11 -0.06 -0.05", "Te#4": "0.05 0.06 -0.11"}, "changes_of_bonds_with_those_moves": {"P#1–Te#3": 0.95, "P#1–Te#4": -0.94}, "direction_of_P#1's_move": "0° from a ⟨110⟩ direction", "by_method_with_64_sites_and_one_k_point_cm⁻¹": {"r²SCAN": 268, "HSE06": 287, "PBEsol": 267}, "methods'_range_as_%_of_their_mean": 7.4}, {"r²SCAN_wavenumber_cm⁻¹": 252, "degeneracy": 1, "lies": "59% above the host's phonon bands", "shares_of_its_kinetic_energy": {"P#1": 0.8, "Te#4": 0.09, "Te#3": 0.09}, "moves_for_a_longest_of_1": {"P#1": "-0.39 0.83 -0.40", "Ag#2": "-0.04 -0.05 -0.04", "Te#3": "0.13 -0.10 0.00", "Te#4": "0.00 -0.10 0.13"}, "changes_of_bonds_with_those_moves": {"P#1–Ag#2": -0.22, "P#1–Te#3": 0.73, "P#1–Te#4": 0.74}, "direction_of_P#1's_move": "21° from a ⟨111⟩ direction", "by_method_with_64_sites_and_one_k_point_cm⁻¹": {"r²SCAN": 251, "HSE06": 263, "PBEsol": 245}, "methods'_range_as_%_of_their_mean": 7.4}, {"r²SCAN_wavenumber_cm⁻¹": 183, "degeneracy": 1, "lies": "16% above the host's phonon bands", "shares_of_its_kinetic_energy": {"Te#6": 0.52, "Ag#2": 0.32, "P#1": 0.13}, "moves_for_a_longest_of_1": {"P#1": "-0.49 -0.72 -0.49", "Ag#2": "-0.53 -0.38 -0.53", "Te#6": "0.63 0.35 0.63"}, "changes_of_bonds_with_those_moves": {"P#1–Ag#2": 0.19}}], "light_atoms_in_r²SCAN": [{"atom": "P#1", "neighbours_Å": {"Ag#2": 2.332, "Te#3": 2.583, "Te#4": 2.583}, "principal_axes": [{"axis": "-0.61 -0.50 -0.61", "force_constant_eV/Å²": 9.46, "own_wavenumber_cm⁻¹": 288, "quartiles_cm⁻¹": [320, 320, 320]}, {"axis": "-0.71 0.00 0.70", "force_constant_eV/Å²": 6.93, "own_wavenumber_cm⁻¹": 247, "quartiles_cm⁻¹": [260, 260, 260]}, {"axis": "0.35 -0.87 0.36", "force_constant_eV/Å²": 5.9, "own_wavenumber_cm⁻¹": 228, "quartiles_cm⁻¹": [250, 250, 250]}]}], "bonds_by_method_with_64_sites_and_one_k_point_Å": {"P#1–Ag#2": {"r²SCAN": 2.333, "HSE06": 2.345, "PBEsol": 2.315}}, "host_crystal": {"primitive_cell_Å": ["3.2787 -3.2787 0.0000", "-3.2787 0.0000 -3.2787", "3.2787 3.2787 0.0000"], "supercell_matrices": {"64 sites": [[-2, -4, -2], [-2, 0, 2], [-2, 0, -2]]}}, "run_times": ["r²SCAN relaxation, force constants and local modes, in VASP, in the small cell, on a 2×2×2 k-mesh (64 atoms): 4,973 s on 32 vCPUs (AMD EPYC).", "r²SCAN relaxation and displacements, in VASP, in the small cell (64 atoms): 825 s on 32 vCPUs (Intel Xeon).", "HSE06 relaxation and displacements, in VASP, in the small cell (64 atoms): 5,408 s on 32 vCPUs (AMD EPYC).", "PBEsol relaxation and displacements, in VASP, in the small cell (64 atoms): 527 s on 32 vCPUs (AMD EPYC).", "RPBE relaxation and displacements, in VASP, in the small cell (64 atoms): 590 s on 32 vCPUs (Intel Xeon).", "r²SCAN single point at another spin, in VASP, in the small cell (64 atoms): 126 s on 32 vCPUs (Intel Xeon)."]}